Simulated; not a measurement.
{"formula": "RbGdTe2O8", "space_group": "C2/c", "property": "band gap", "method": {"name": "HSE06, without phonons or spin–orbit coupling, but for the values that name the coupling", "program": "dft", "known_error": "In our tests on 150 semiconductors to which it gave 1 to 4 eV, HSE06 missed the measured gap by 0.3 eV on average, and was up to about 1 eV too narrow in ionic ones."}, "notes": ["HSE06's band edges were sought on its k-mesh, at points where the ground state's bands lie at or near their edges, and where its own levels pointed to a narrower gap. So a place that symmetry doesn't fix is usually taken from those bands, and is only rough.", "That is with the moments along c, and is only an estimate, since a magnet's band edges may be other states in the two methods.", "Coordinates of k are in the reciprocal axes of the conventional cell.", "The remaining notes are on the crystal's structure and ground state.", "r²SCAN can choose the wrong magnetic order, or give one to a crystal that really has none."], "caution": "The crystal's structure or ground state is in some doubt; see the notes after the results.", "values": {"band_gap_eV": 3.88, "gap_type": "indirect, but nearly direct", "valence_top_at": "near k = (0.42, 0, −0.17)", "conduction_bottom_at": "Γ", "least_direct_gap_eV": 3.89, "least_direct_gap_at": "Γ", "band_gap_with_spin_orbit_eV": 3.89}, "structure": {"cell": {"a": 10.672, "b": 10.829, "c": 7.279, "beta": 129.28}, "sites": [["Rb", "4e", 0, 0.2004, 0.25], ["Gd", "4e", 0, 0.7862, 0.25], ["Te", "8f", 0.1907, 0.4889, 0.6973], ["O", "8f", 0.0222, 0.3922, 0.9697], ["O", "8f", 0.1288, 0.0822, 0.686], ["O", "8f", 0.1824, 0.4308, 0.4327], ["O", "8f", 0.224, 0.1602, 0.141]], "relaxed_in": "r²SCAN", "starting_structure": "a guess, made by putting other elements into another crystal's structure, and relaxing or resizing it with learned potentials"}, "ground_state": {"method": "r²SCAN", "program": "dft", "energy_above_hull_meV_per_atom": 0, "band_gap_eV": 2.75, "band_gap_with_spin_orbit_eV": 2.76, "magnetic_order": "antiferromagnetic", "kind_of_order_is_decided_in_this_method": false}, "notes_on_the_results": {"notes": ["At their nearest, the two edges' k-points lie 0.25 Å⁻¹ apart.", "The gap with spin–orbit coupling is HSE06's, plus the 0.01 eV that the coupling adds to the gap in r²SCAN on this structure.", "The remaining notes are on the crystal's structure and ground state.", "The magnetic order is undecided, since the lowest states are too close to rank with confidence.", "The gap depends on the order: in r²SCAN and on the same k-points, another state, with a net moment of 7.0 μB per formula unit, has a gap that is 0.07 eV narrower."]}, "run_times": {"this_property": ["HSE06 single point with band energies (24 atoms, 3×3×3 k-mesh, bands at 6 k-points, spin-polarised): 1.9 min on 16 vCPUs (Intel Xeon)."]}}